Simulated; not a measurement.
{"reaction": "Rh(CH2CHCH2)(CO)2 + AlH3 → RhH(CO)2 + AlH2(CH2CHCH2)", "what": "Exchange of ligands in the gas: CH2CHCH2 on Rh changes places with H on the Al of AlH3.", "abbreviations": {"CH2CHCH2": "allyl"}, "about": "One reaction of two uncharged molecules in the gas. The first is a precursor for atomic layer or chemical vapour deposition, a fragment of one or the product of its earlier exchanges, and the other a co-reactant, etchant, by-product or radical that it may meet. Such reactions run where doses overlap, and are only analogues of those on a surface. The reaction was listed by rule, so the same pair may react faster in another way, and its molecules may never have been made. Each is taken as a monomer, though some, such as BH3 and many of Al's, dimerise. Formulas show which atoms are joined, and no multiple bonds.", "method": {"program": "PySCF 2.15.1, in Gaussian basis sets with density fitting. Elements beyond Kr have scalar-relativistic core potentials, and lighter ones no relativity.", "search": "The learned potential OrbMol-v2 searched each molecule's shapes, conformers and spins. It sought the path from random guesses with the bonds half made, and by drawing the free molecules together, and followed each saddle down on both sides. Isomers of one complex are taken to interconvert freely.", "structures": "The lowest few forms of each molecule and the lowest path's saddles were relaxed in ωB97X-D3(BJ), in def2-TZVP with def2-SVP on C and H. So were that path's intermediates, and the reactants' complex and the deepest one where the potential binds them by over 34 kJ/mol, in one whole spin. That functional also gave the harmonic vibrations (by finite differences), the dipoles, the Mayer bond orders and the Hirshfeld charges, whose free atoms are spherical, spin-restricted Hartree–Fock ones.", "energies": "Single points on those structures in def2-TZVPD, with no counterpoise correction. ωB97M-V is the main method, and each molecule has the spin that is lowest in it. Open shells are unrestricted, and so is a singlet saddle, pair's complex or molecule with a partly filled d shell, where ωB97X-D3(BJ) finds that lower. Those states were tested for stability only in that functional, from which the others start. The d⁰ molecules of Cr, Ru and Os were tested too, unless a doubt says otherwise, but are taken as open shells only where all four functionals prefer that by 8 kJ/mol or more, since exact exchange favours it. Other singlet molecules are restricted and untested. r²SCAN has no exact exchange, and usually puts barriers too low. Spin–orbit coupling is left out, but for the levels of free O, OH and halogen atoms, which are from separate first-order PBE0 runs in our DFT code.", "CCSD(T)": "On restricted Hartree–Fock orbitals with a frozen core, in def2-TZVPP, plus MP2's change on going to def2-QZVPP. It isn't extrapolated to a complete basis. Transition metals' outer s and p shells, and the d shells of Ga to Br and In to I, are correlated in these valence bases with no counterpoise correction, which overbinds their saddles and complexes (by up to 26 kJ/mol, or 39%, in a few tests in MP2).", "thermal_terms": "Ideal gases at 1 bar, of rigid rotors with unscaled harmonic vibrations, each in one conformer. The entropy of modes under about 100 cm⁻¹ is damped by Grimme's formula. All the methods share these terms.", "rates": "Transition-state theory from the free reactants over each saddle, with Eckart's tunnelling. That is in series with their meeting, as hard spheres 5 Å across, and with the products' parting, by detailed balance with such a meeting (or for a single product, with its falling apart at kT/h). They're forward rates, in the limit of high pressure, with any complex in a steady state. An error of 10 kJ/mol changes one eightfold at 300 °C. The shared entropies' error can be tenfold too, and isn't in the spread."}, "known_errors": ["Against measurements on small molecules, ωB97M-V missed three of our five marks. Its reaction enthalpies are off by 7 kJ/mol on average (8%) in 27 cases with no transition metal, which passed, and by 20 (24%) in 14 with one, which missed. Its 16 rates of abstraction are off threefold on average, which passed. Its 12 other rates are off twentyfold, and their changes between like cases by 106%, which missed. The worst are its only two of transition metals: Ti(NMe2)4 with NH3 is ten million times too slow, for no known reason, and Fe(CO)4 with H2, which changes spin, 20,000 times too fast. Its 20 activation energies are off by 7 kJ/mol (42%), which missed. In that order CCSD(T), which lacks that Ti case, is off by 6%, 16%, elevenfold, eightfold and 21%. Four more cases have no calculated rate. Nearly all the rates are of silanes and germanes, and none is of Mo, W, Ru, Rh or Ir, nor of an exchange between centres, a silylation, an addition to an oxo or a transfer of O.", "In 47 random cases with a rate, most of them small, a separate search from other random starts gave one over ten times higher in 1 (2%), by 300,000 times, and over ten times lower in 2.", "DFT refines only the potential's lowest saddle for a stage, unless that fails. "], "molecules": {"Rh(CH2CHCH2)(CO)2": {"spin": "singlet", "reacting_bonds": ["Rh–C 2.17 Å, order 0.55; summed over that group's 3 donor atoms, 1.51"], "charges_e": ["Rh +0.16"], "dipole_D": 2.03, "symmetry_number": 1}, "AlH3": {"spin": "singlet", "reacting_bonds": ["Al–H 1.59 Å, order 0.95"], "charges_e": ["Al +0.49"], "dipole_D": 0.0, "symmetry_number": 6}, "RhH(CO)2": {"spin": "singlet", "reacting_bonds": ["Rh–H 1.52 Å, order 0.92"], "charges_e": ["Rh +0.08"], "dipole_D": 1.56, "symmetry_number": 1}, "AlH2(CH2CHCH2)": {"spin": "singlet", "reacting_bonds": ["Al–C 2.01 Å, order 0.87; summed over that group's 3 donor atoms, 1.56"], "charges_e": ["Al +0.39"], "dipole_D": 1.61, "symmetry_number": 1}}, "reaction_enthalpy_at_298_K_kJ_mol": {"ωB97M-V": 87.5, "PW6B95-D3(BJ)": 84.2, "PBE0-D3(BJ)": 86.4, "r²SCAN-D4": 92.7, "CCSD(T)": 106.0, "range": "21.8 kJ/mol, 24% of their mean size", "signs": "agree"}, "of_which_zero_point_kJ_mol": 1.0, "reaction_entropy_at_298_K_J_mol_K": 47.8, "ωB97M-V_reaction_free_energy_at_1_bar_kJ_mol": {"100 °C": 69.4, "200 °C": 64.1, "300 °C": 58.7, "400 °C": 53.3}, "paths": [{"whole_spin": "singlet", "tries": 64, "path": "The lowest found. A lower one may exist.", "stages": [{"saddle_between": "the reactants' complex and an intermediate with both the old and the new bonds, by descents in DFT", "imaginary_mode_cm-1": "104i", "enthalpy_over_the_free_reactants_at_298_K_kJ_mol": {"ωB97M-V": -68.2, "PW6B95-D3(BJ)": -61.5, "PBE0-D3(BJ)": -72.4, "r²SCAN-D4": -75.3, "CCSD(T)": -71.4, "range": "13.8 kJ/mol, 20% of their mean size", "signs": "agree"}, "of_which_zero_point_kJ_mol": 10.8, "entropy_at_298_K_J_mol_K": -161.0, "parting": ["Rh–C 2.13 Å, order 0.50; summed over that group's 3 donor atoms, 1.80", "Al–H 1.74 Å, order 0.57"], "forming": ["Rh–H 1.78 Å, order 0.40", "Al–C 2.82 Å, order 0.12"], "other_bonds_between_the_two": ["Rh–Al 2.46 Å, order 0.53"], "charge_on_the_first_reactants_atoms_e": 0.14, "structure_Å": "Rh 0.00 0.00 0.00; C 1.00 -1.56 1.10; H 2.00 -1.25 1.44; H 0.44 -2.13 1.85; C 0.85 -1.94 -0.28; H 0.13 -2.70 -0.59; C 1.50 -1.12 -1.22; H 1.32 -1.27 -2.29; H 2.45 -0.65 -0.96; C -0.76 0.97 -1.49; O -1.18 1.56 -2.37; C -1.67 -0.18 0.91; O -2.66 -0.31 1.46; Al 0.87 1.10 2.02; H -0.20 1.93 2.85; H 1.15 1.32 0.32; H 2.22 0.73 2.77"}, {"no_barrier": "On the potential the free products can fall together into an intermediate with both the old and the new bonds with no barrier. ωB97X-D3(BJ) single points at 19 places on that approach, from +5 to -212 kJ/mol over those molecules in their lowest spins, show none over 4 kJ/mol, though one between two of them wouldn't show, and that functional and basis tend to bind more than ωB97M-V does."}], "lowest_complexes_found": [{"what": "an intermediate with both the old and the new bonds", "enthalpy_over_the_free_reactants_at_298_K_kJ_mol": {"ωB97M-V": -73.0, "PW6B95-D3(BJ)": -74.5, "PBE0-D3(BJ)": -80.4, "r²SCAN-D4": -80.1, "range": "7.4 kJ/mol, 10% of their mean size", "signs": "agree"}, "entropy_at_298_K_J_mol_K": -145.3, "parting": ["Rh–C 2.25 Å, order 0.45; summed over that group's 3 donor atoms, 0.79", "Al–H 1.83 Å, order 0.33"], "forming": ["Rh–H 1.66 Å, order 0.59", "Al–C 2.03 Å, order 0.80; summed over that group's 3 donor atoms, 0.89"], "other_bonds_between_the_two": ["Rh–Al 2.72 Å, order 0.31"], "charge_on_the_first_reactants_atoms_e": 0.17}]}], "rates": {"°C": [100, 200, 300, 400], "log10_rate_constant_cm3_per_molecule_and_s": {"ωB97M-V": [-19.2, -16.5, -14.8, -13.5], "PW6B95-D3(BJ)": [-18.8, -16.2, -14.5, -13.3], "PBE0-D3(BJ)": [-19.1, -16.4, -14.7, -13.4], "r²SCAN-D4": [-19.9, -17.1, -15.2, -13.9], "CCSD(T)": [-21.8, -18.6, -16.4, -14.9], "range": [3.0, 2.4, 1.9, 1.6]}, "ωB97M-V_log10_chance_per_collision": [-9.8, -7.2, -5.5, -4.3], "ωB97M-V_limited_at_300_°C_by": "the products' parting, so this is only a ceiling, and the need to line up can make the real rate far lower", "ωB97M-V_tunnelling_factor_at_the_highest_saddle": [1.0, 1.0, 1.0, 1.0]}, "doubts": ["Some of these results are doubtful; see the notes after them."], "notes_on_the_results": {"doubts": ["Its highest saddle lies below the free reactants in electronic energy, where transition-state theory overstates the rate. No barrier was sought on the way into the complex before it."]}, "run_times": ["search over shapes, conformers and spins, with the learned potential OrbMol-v2, 4 runs (4 to 13 atoms): 13 to 55 s each on 4 vCPUs (AMD EPYC, Intel Xeon).", "ωB97X-D3(BJ) relaxations and vibrations, and single points in four functionals, in PySCF (13 atoms): 844 s on 8 vCPUs (Intel Xeon).", "ωB97X-D3(BJ) relaxations and vibrations, and single points in four functionals, in PySCF, 2 runs (4 to 11 atoms): 15 to 243 s each on 4 vCPUs (AMD EPYC).", "ωB97X-D3(BJ) relaxations and vibrations, and single points in four functionals, in PySCF (6 atoms): 927 s on 16 vCPUs (AMD EPYC).", "search for a reaction's path, with the learned potential OrbMol-v2 (17 atoms): 469 s on 16 vCPUs (AMD EPYC).", "ωB97X-D3(BJ) saddle search and vibrations, and single points in four functionals, in PySCF (17 atoms): 3,980 s on 8 vCPUs (AMD EPYC).", "ωB97X-D3(BJ) single points along a path, in PySCF (17 atoms): 849 s on 8 vCPUs (AMD EPYC).", "ωB97X-D3(BJ) relaxation of a complex, its vibrations, and single points in four functionals, in PySCF, 2 runs (17 atoms): 1,587 to 1,749 s each on 8 vCPUs (AMD EPYC).", "CCSD(T) in a triple-zeta basis, and MP2 in that and a quadruple-zeta one, in PySCF (17 atoms): 4,611 s on 32 vCPUs (Intel Xeon).", "CCSD(T) in a triple-zeta basis, and MP2 in that and a quadruple-zeta one, in PySCF (13 atoms): 2,794 s on 16 vCPUs (AMD EPYC).", "CCSD(T) in a triple-zeta basis, and MP2 in that and a quadruple-zeta one, in PySCF (4 atoms): 7 s on 4 vCPUs (AMD EPYC).", "CCSD(T) in a triple-zeta basis, and MP2 in that and a quadruple-zeta one, in PySCF, 2 runs (6 to 11 atoms): 122 to 528 s each on 8 vCPUs (AMD EPYC, Intel Xeon)."]}